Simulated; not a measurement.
{"property": "migration barrier, by several methods", "host": "Al2O3", "host_structure": "corundum", "defect": "vacancy of O", "charge": 2, "unpaired_electrons": 0, "definition": "One hop of an atom of O into the fully charged vacancy, over the shortest distance between two sites of that element (in r²SCAN's perfect crystal, 2.53 Å), counted from the lower of its two ends. It had one elastic band, and no other path or form was sought, so it needn't be the barrier to long-range diffusion. That charge needn't be the stable one. This hop runs at 90° to the c axis, which lies along z.", "in_every_method": "The structures are r²SCAN's, in fixed supercells on the host's r²SCAN lattice, and the other methods' values are at those. A method shares the doubts of those that it builds on. There is no zero-point, thermal or spin–orbit term, and the two functionals have no added dispersion term. The supercells have no spin polarisation. A charged cell has a uniform background, and no correction, which would nearly cancel in a barrier.", "check_against_measurements": "The measured barriers were in cubic halides, LiH, MgO and SrTiO₃, and all but one were under 1 eV, so they say little of other oxides, nitrides or higher charges, whose errors may be several times as large.", "methods": [{"method": "r²SCAN", "program": "dft", "how": "Plane-wave PAW DFT at 520 eV, in 270 sites. The structures were relaxed with Γ alone, and the value is from single points with one mean-value k-point.", "known_error": "It missed 18 measured barriers of vacancies in simple salts and oxides by 0.10 eV on average (at worst 0.34 too low).", "barrier_eV": 1.03, "energies_of_the_band's_images_as_relaxed_eV": [0.0, 0.27, 0.79, 1.03, 0.79, 0.26, 0.0]}, {"method": "HSE06", "program": "dft", "how": "r²SCAN's value, plus the change from r²SCAN to HSE06 in self-consistent single points, in 80 sites at 520 eV with 2×2×2 k-points.", "known_error": "It missed 18 measured barriers of vacancies in simple salts and oxides by 0.12 eV on average (at worst 0.38 too low).", "barrier_eV": 0.98}, {"method": "RPA+ on r²SCAN's orbitals", "program": "dft", "how": "r²SCAN's value, plus the change from r²SCAN to exact exchange with random-phase correlation and a local short-range correction, evaluated once on r²SCAN's orbitals. That is for the whole cell of 80 sites at 500 eV, without the cores' correlation, at the one k-point (½, ½, 0).", "known_error": "It missed 18 measured barriers of vacancies in simple salts and oxides by 0.09 eV on average (at worst 0.33 too low). Another k-point moved its change by up to 0.24 eV in a test with a small gap, and by 0.03 or less in four others.", "barrier_eV": 1.05, "each_run_with_its_scf": ["5.6 minutes on 32 vCPUs, with 13 GiB", "4.6 minutes on 32 vCPUs, with 13 GiB"]}, {"method": "RPA+ on HSE06's orbitals", "program": "dft", "how": "HSE06's value, plus the change from HSE06 to exact exchange with random-phase correlation and a local short-range correction, evaluated once on HSE06's orbitals. That is for the whole cell of 80 sites at 500 eV, without the cores' correlation, at the one k-point (½, ½, 0).", "known_error": "It missed 18 measured barriers of vacancies in simple salts and oxides by 0.09 eV on average (at worst 0.34 too low). Other k-points moved its change by up to 0.05 eV in five hops in Si and Ge.", "barrier_eV": 1.04, "each_run_with_its_scf": ["5.9 minutes on 32 vCPUs, with 19 GiB", "6.2 minutes on 32 vCPUs, with 19 GiB"]}, {"method": "CCSD(T) embedded in RPA+", "program": "dft", "how": "The value in RPA+ on HSE06's orbitals, plus the change when coupled cluster with singles, doubles and perturbative triples replaces it for 48 electrons on and around 6 O and 5 Al, in the same cell and at the same k-point. It keeps about 8 to 11 virtual natural orbitals for each occupied one, with an MP2 correction for more. The rest of the crystal stays in RPA+.", "known_error": "It missed 18 measured barriers of vacancies in simple salts and oxides by 0.09 eV on average (at worst 0.34 too low). A larger region or more virtual orbitals moved it by up to 0.03 eV in five simple closed-shell hops.", "barrier_eV": 1.02, "each_run_with_its_scf_and_rpa": ["16.9 minutes on 32 vCPUs, with 26 GiB", "18.8 minutes on 32 vCPUs, with 26 GiB"]}], "warnings_in_those_runs": {"correlation_precision": "With these settings, the correlated method runs partly below double precision."}, "structures": {"about": "r²SCAN's places in the smaller cell, in Å, of the atoms near the change, at the minimum and then at the saddle, where like atoms are paired by nearness. A star marks CCSD(T)'s region.", "unit_cell_ang": [[2.379, 4.121, 0.0], [-2.379, 4.121, 0.0], [0.0, -2.747, 4.332]], "supercell_ang": [[4.759, 8.242, 0.0], [-4.759, 8.242, 0.0], [0.0, -5.495, 8.663]], "atoms": ["O* 0.00 0.00 0.00 → -0.87 0.81 -0.02", "Al* -1.27 -0.16 1.43 → -1.35 -0.10 1.46", "Al* -1.31 -0.18 -1.46 → -1.41 -0.07 -1.49", "Al* 0.99 1.35 -0.84 → 0.94 1.47 -0.93", "Al* 1.04 -1.44 0.83 → 1.16 -1.63 0.97", "Al* -1.25 2.92 0.98 → -1.20 2.70 0.89", "O* -0.66 1.45 2.10 → -0.61 1.43 2.25", "O* -0.51 1.32 -2.11 → -0.46 1.34 -2.29", "O* -2.08 -1.21 -0.03 → -2.07 -1.28 -0.02", "O* 0.27 2.83 0.00 → 0.36 2.92 -0.02", "O* -0.40 -1.48 2.18 → -0.37 -1.45 2.11", "O 1.74 -0.16 2.14 → 1.72 -0.19 2.12", "O 1.69 0.05 -2.18 → 1.63 0.06 -2.11", "O -0.60 -1.60 -2.21 → -0.60 -1.52 -2.15", "O 2.65 1.21 -0.02 → 2.58 1.20 -0.02", "O 0.29 -2.91 -0.02 → 0.33 -2.91 -0.01", "O 2.66 -1.31 -0.03 → 2.65 -1.34 0.00", "O -3.01 0.09 -2.12 → -3.06 0.11 -2.14", "O -2.97 -0.10 2.08 → -3.02 -0.12 2.12", "Al -1.36 -2.82 -0.86 → -1.34 -2.78 -0.84"]}, "run_times": ["r²SCAN relaxation of the crystal, in the DFT code (10 atoms): 11 s on 16 vCPUs (AMD EPYC).", "r²SCAN relaxation, in the DFT code, 4 runs (79 to 269 atoms): 10 to 29 s each on 16 vCPUs (AMD EPYC).", "r²SCAN elastic band, in the DFT code, 2 runs (79 to 269 atoms): 22 to 85 s each on 32 vCPUs (AMD EPYC).", "r²SCAN single point, in the DFT code, 4 runs (79 to 269 atoms): 10 to 30 s each on 16 vCPUs (AMD EPYC).", "HSE06 single point, in the DFT code, 2 runs (79 atoms): 40 to 57 s each on 16 vCPUs (AMD EPYC).", "RPA+ single point on r²SCAN's orbitals, in the DFT code, 2 runs (79 atoms): 278 to 340 s each on 32 vCPUs (AMD EPYC).", "RPA+ single point on HSE06's orbitals, in the DFT code, 2 runs (79 atoms): 355 to 371 s each on 32 vCPUs (AMD EPYC).", "CCSD(T) within RPA+ single point on HSE06's orbitals, in the DFT code, 2 runs (79 atoms): 1,017 to 1,129 s each on 32 vCPUs (AMD EPYC)."]}